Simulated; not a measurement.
{"series": "Adsorption of the compounds MCl4 on Si(111), with one H on each top Si atom, beyond DFT", "what_changes": "the central atom M", "about": "These values are gathered from the members' own records, and the series may have further members that aren't given here. A pair of members is compared in the methods that have both. The methods disagree on it if two put it in opposite orders, each by more than any stated margin, and it's otherwise too close to tell if one is within that margin. Signs are counted likewise. A percentage is null where the mean size is within the margin. Agreement between methods doesn't show that they're right.", "quantities": [{"quantity": "adsorption energy, in eV", "methods_and_checks": ["Plane-wave PAW DFT, with one adsorbate in a periodic slab's cell. A learned potential proposed the poses, r²SCAN+rVV10 relaxed the best, and the other functionals took its lowest structure, which they relaxed again on metals and left as it was elsewhere, so another form may be lower in them. Each value is for the lowest structure found in which the adsorbate stays whole, counted from the clean slab and the free adsorbate, and is negative for binding. A member that reacted in every start, or in effect in its lowest structure, is missing. Reactions weren't searched for and no barrier was calculated, so a member with no remark on a lower product may be only metastable too. Members can also differ in their cell, as each one's coverage shows, and unlike surfaces in their slab's thickness and in how fully they're ended. The methods beyond DFT are single points on r²SCAN+rVV10's structures. The RPA takes the whole slab and PBEsol's orbitals, and rSE adds renormalised single excitations. A CCSD(T)-corrected value is RPA+rSE's on the slab, or failing that r²SCAN+rVV10's, plus CCSD(T)'s difference from it on a capped cluster."], "members": [{"member": "SiCl4", "note": "0.9 per nm²; no bond to the surface; in r²SCAN+rVV10 its class is unchecked against measurements; in CCSD(T) its class is unchecked against measurements", "CCSD(T)-corrected": -0.28, "RPA+rSE": -0.27, "RPA": -0.23, "r²SCAN+rVV10": -0.26, "rev-vdW-DF2": -0.28, "RPBE-D3": -0.29, "HSE06-D3": -0.41, "ωB97M-V": -0.34}, {"member": "ZrCl4", "note": "0.9 per nm²; Zr partly bonded to the surface's H at 2.59 Å; in r²SCAN+rVV10 its class is unchecked against measurements; in CCSD(T) its class is unchecked against measurements", "CCSD(T)-corrected": -0.4, "RPA+rSE": -0.42, "RPA": -0.31, "r²SCAN+rVV10": -0.36, "rev-vdW-DF2": -0.36, "RPBE-D3": -0.39, "HSE06-D3": -0.59, "ωB97M-V": -0.45}, {"member": "HfCl4", "note": "0.9 per nm²; Hf partly bonded to the surface's H at 2.59 Å; in r²SCAN+rVV10 its class is unchecked against measurements; in CCSD(T) its class is unchecked against measurements", "CCSD(T)-corrected": -0.39, "RPA+rSE": -0.4, "RPA": -0.3, "r²SCAN+rVV10": -0.35, "rev-vdW-DF2": -0.35, "RPBE-D3": -0.38, "HSE06-D3": -0.57, "ωB97M-V": -0.44}], "agreement": {"margin": 0.05, "all methods": {"on_each_member's_sign": {"agree": 3, "disagree": 0}, "on_each_pair's_order": {"agree": 2, "disagree": 0, "too_close_to_tell": 1}}, "RPA+rSE against CCSD(T)-corrected": {"on_each_member's_sign": {"agree": 3, "disagree": 0}, "on_each_pair's_order": {"agree": 2, "disagree": 0, "too_close_to_tell": 1}, "mean_difference": -0.00667, "mean_absolute_difference_as_percent_of_the_mean_size": 3.7, "mean_absolute_difference_in_changes_between_members_as_percent_of_their_mean_size": 25.0}, "RPA against CCSD(T)-corrected": {"on_each_member's_sign": {"agree": 3, "disagree": 0}, "on_each_pair's_order": {"agree": 2, "disagree": 0, "too_close_to_tell": 1}, "mean_difference": 0.0767, "mean_absolute_difference_as_percent_of_the_mean_size": 21.5, "mean_absolute_difference_in_changes_between_members_as_percent_of_their_mean_size": 33.3}, "r²SCAN+rVV10 against CCSD(T)-corrected": {"on_each_member's_sign": {"agree": 3, "disagree": 0}, "on_each_pair's_order": {"agree": 2, "disagree": 0, "too_close_to_tell": 1}, "mean_difference": 0.0333, "mean_absolute_difference_as_percent_of_the_mean_size": 9.3, "mean_absolute_difference_in_changes_between_members_as_percent_of_their_mean_size": 16.7}, "rev-vdW-DF2 against CCSD(T)-corrected": {"on_each_member's_sign": {"agree": 3, "disagree": 0}, "on_each_pair's_order": {"agree": 2, "disagree": 0, "too_close_to_tell": 1}, "mean_difference": 0.0267, "mean_absolute_difference_as_percent_of_the_mean_size": 7.5, "mean_absolute_difference_in_changes_between_members_as_percent_of_their_mean_size": 33.3}, "RPBE-D3 against CCSD(T)-corrected": {"on_each_member's_sign": {"agree": 3, "disagree": 0}, "on_each_pair's_order": {"agree": 2, "disagree": 0, "too_close_to_tell": 1}, "mean_difference": 0.00333, "mean_absolute_difference_as_percent_of_the_mean_size": 2.8, "mean_absolute_difference_in_changes_between_members_as_percent_of_their_mean_size": 16.7}, "HSE06-D3 against CCSD(T)-corrected": {"on_each_member's_sign": {"agree": 3, "disagree": 0}, "on_each_pair's_order": {"agree": 2, "disagree": 0, "too_close_to_tell": 1}, "mean_difference": -0.167, "mean_absolute_difference_as_percent_of_the_mean_size": 46.7, "mean_absolute_difference_in_changes_between_members_as_percent_of_their_mean_size": 50.0}, "ωB97M-V against CCSD(T)-corrected": {"on_each_member's_sign": {"agree": 3, "disagree": 0}, "on_each_pair's_order": {"agree": 2, "disagree": 0, "too_close_to_tell": 1}, "mean_difference": -0.0533, "mean_absolute_difference_as_percent_of_the_mean_size": 15.0, "mean_absolute_difference_in_changes_between_members_as_percent_of_their_mean_size": 8.3}}}]}